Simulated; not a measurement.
{"formula": "GdYBr3", "space_group": "C2/m", "property": "band gap", "method": {"name": "HSE06, without phonons or spin–orbit coupling", "program": "dft", "known_error": "In our tests on 27 semiconductors to which it gave under 1 eV, HSE06 missed the measured gap by 0.2 eV on average."}, "notes": ["Whether the gap is direct is judged in the zone of the magnetic cell, which is twice as large as the crystal's primitive cell and folds its bands.", "HSE06 with spin–orbit coupling isn't set up here for magnets.", "The remaining notes are on the crystal's structure and ground state.", "r²SCAN+rVV10 can choose the wrong magnetic order, or give one to a crystal that really has none."], "caution": "The crystal's structure or ground state is in some doubt; see the notes after the results.", "values": {"band_gap_eV": 0.95, "gap_type": "indirect", "least_direct_gap_eV": 1.05, "band_gap_with_spin_orbit_eV": null}, "structure": {"cell": {"a": 16.265, "b": 3.918, "c": 10.724, "beta": 118.9}, "sites": [["Gd", "4i", 0.1355, 0, 0.289], ["Y", "4i", 0.4182, 0, 0.0483], ["Br", "4i", 0.0487, 0, 0.7333], ["Br", "4i", 0.2264, 0, 0.1171], ["Br", "4i", 0.3425, 0, 0.4875]], "relaxed_in": "r²SCAN+rVV10", "starting_structure": "a guess, made by putting other elements into another crystal's structure, and relaxing or resizing it with learned potentials"}, "ground_state": {"method": "r²SCAN+rVV10", "program": "dft", "energy_above_hull_meV_per_atom": 25, "band_gap_eV": 0.52, "magnetic_order": "antiferromagnetic"}, "notes_on_the_results": {"notes": ["The remaining notes are on the crystal's structure and ground state.", "The crystal's relaxation moved far from the starting structure.", "The crystal's strongest bonds, judged by their lengths, formed layers before its relaxation, and now form a three-dimensional network."]}, "run_times": {"this_property": ["HSE06 single point with band energies, 2 runs (20 atoms, 18 k-points, bands at 10 k-points, spin-polarised): 61 to 71 s each on 32 vCPUs.", "PBEsol+U single point, 2 runs (20 atoms, 6 k-points, spin-polarised): 13 to 17 s each on 4 vCPUs (AMD EPYC).", "PBEsol+U search for the lowest filling of the orbitals (20 atoms, 6 k-points, spin-polarised, light settings): 62 s on 4 vCPUs (AMD EPYC).", "Together these used 77 vCPU-minutes."]}}